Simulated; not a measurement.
{"material": "amorphous Si₉₃Mg₇ oxide", "family": "silicate, aluminate and oxynitride glasses", "design": {"Al": 0, "Mg": 7, "Sr": 0, "La": 0, "Y": 0, "Sc": 0, "Ta": 0, "Ti": 0, "nitrogen": 0}, "nominal_atomic_percent": {"Si": 31.74, "Mg": 2.39, "O": 65.87}, "method": "One small cell of this glass, which a learned potential quenched from the melt. r²SCAN in the DFT code relaxed the atoms without spin, in a cell whose volume the potential had set, and HSE06 was run on the result. A gap lies between a cell's highest filled and lowest empty levels at Γ, so tail and defect states count. The formation energy is from the elements' crystals and O₂ and N₂ molecules, with no correction. The quench is many orders of magnitude faster than any real melt's, and the glass has no hydrogen or pores, so a deposited film may be denser or lighter. This composition may crystallise or unmix when it is really melted.", "check_against_measurements": "None of these values has been checked against measurements.", "atoms_in_the_cell": {"Mg": 2, "O": 52, "Si": 25}, "shows_crystalline_order": false, "formation_energy_ev_per_atom": -2.876, "r2scan_gap_ev": 4.581, "hse06_gap_ev": 5.676, "relaxation": {"converged": true, "steps": 7, "energy_change_ev": -0.109, "largest_force_left_ev_per_angstrom": 0.045}, "structure_from_the_learned_potential": {"cubic_cell_side_angstrom": 10.595, "positions_angstrom": {"Mg": [[1.246, 10.24, 4.429], [7.414, 1.532, 9.075]], "O": [[4.778, 9.938, 1.757], [8.837, 1.505, 7.8], [4.874, 5.514, 3.88], [9.903, 9.834, 1.342], [9.575, 3.955, 4.313], [0.506, 2.261, 6.485], [7.957, 3.935, 2.254], [4.913, 1.829, 5.923], [0.688, 1.0, 2.906], [8.189, 8.724, 5.994], [5.342, 1.167, 3.546], [3.79, 7.532, 2.697], [1.109, 5.24, 0.186], [7.115, 10.31, 9.555], [7.201, 2.705, 10.561], [0.813, 3.863, 8.595], [3.721, 7.153, 9.98], [9.666, 3.671, 0.162], [2.999, 10.053, 3.281], [7.052, 0.37, 5.421], [3.259, 1.721, 2.052], [6.315, 7.696, 9.95], [8.526, 9.809, 3.603], [2.108, 9.875, 6.044], [9.794, 0.213, 5.658], [9.004, 1.671, 1.639], [5.514, 4.82, 6.48], [1.309, 3.509, 2.214], [0.613, 0.217, 7.993], [6.03, 7.228, 5.593], [1.097, 4.658, 5.973], [5.231, 2.799, 8.233], [9.232, 7.394, 2.454], [2.937, 3.242, 7.089], [7.344, 5.285, 4.497], [2.287, 9.039, 8.655], [2.557, 8.973, 0.756], [9.577, 5.683, 9.144], [0.939, 1.393, 0.592], [6.055, 8.846, 7.619], [7.403, 4.291, 8.284], [3.236, 5.099, 1.833], [1.023, 6.109, 2.656], [5.454, 6.099, 1.192], [4.572, 9.608, 9.662], [7.125, 2.759, 4.536], [9.242, 4.917, 6.68], [0.346, 8.663, 3.494], [5.228, 5.3, 9.179], [10.231, 6.477, 4.835], [7.716, 6.815, 7.641], [3.299, 0.804, 7.867]], "Si": [[1.651, 4.998, 1.681], [3.485, 8.964, 2.084], [4.39, 6.038, 2.422], [6.121, 1.563, 4.897], [8.383, 10.103, 5.208], [10.555, 7.021, 3.384], [3.263, 8.712, 9.87], [10.308, 0.784, 1.506], [4.067, 2.097, 7.282], [8.49, 5.456, 7.968], [10.206, 4.968, 5.421], [2.106, 10.265, 7.575], [9.498, 8.99, 2.641], [1.345, 3.501, 7.094], [4.177, 0.548, 2.685], [1.686, 1.988, 1.946], [6.986, 7.915, 6.712], [10.58, 4.581, 9.806], [5.217, 6.536, 10.226], [5.806, 4.332, 8.028], [5.907, 5.677, 5.129], [6.089, 9.178, 9.237], [10.159, 1.061, 7.085], [8.002, 3.946, 3.861], [8.372, 3.032, 0.947]]}}, "structure_relaxed_by_dft": {"cubic_cell_side_angstrom": 10.595, "positions_angstrom": {"Mg": [[1.283, 10.213, 4.428], [7.477, 1.433, 9.149]], "O": [[4.812, 9.998, 1.723], [8.836, 1.497, 7.826], [4.873, 5.545, 3.859], [9.949, 9.824, 1.362], [9.558, 3.938, 4.313], [0.486, 2.255, 6.49], [7.956, 3.91, 2.249], [4.881, 1.819, 5.93], [0.727, 1.005, 2.931], [8.19, 8.717, 5.947], [5.356, 1.164, 3.556], [3.844, 7.574, 2.619], [1.099, 5.229, 0.176], [7.186, 10.232, 9.631], [7.198, 2.645, 10.586], [0.791, 3.847, 8.586], [3.71, 7.165, 10.028], [9.671, 3.634, 0.159], [3.016, 10.062, 3.238], [7.048, 0.383, 5.464], [3.285, 1.764, 2.079], [6.315, 7.649, 9.937], [8.53, 9.884, 3.6], [2.148, 9.946, 6.041], [9.802, 0.194, 5.687], [9.018, 1.644, 1.631], [5.535, 4.817, 6.443], [1.292, 3.516, 2.221], [0.62, 0.223, 8.013], [6.037, 7.236, 5.578], [1.079, 4.654, 5.964], [5.201, 2.826, 8.22], [9.176, 7.428, 2.497], [2.912, 3.249, 7.065], [7.345, 5.294, 4.463], [2.316, 9.027, 8.604], [2.578, 9.044, 0.717], [9.561, 5.66, 9.152], [0.954, 1.405, 0.615], [6.1, 8.857, 7.629], [7.38, 4.301, 8.301], [3.195, 5.136, 1.86], [0.944, 6.112, 2.644], [5.443, 6.037, 1.16], [4.611, 9.589, 9.645], [7.105, 2.772, 4.55], [9.221, 4.855, 6.692], [0.315, 8.651, 3.544], [5.174, 5.318, 9.123], [10.181, 6.453, 4.849], [7.732, 6.804, 7.6], [3.3, 0.825, 7.898]], "Si": [[1.619, 5.008, 1.68], [3.526, 9.009, 2.023], [4.398, 6.055, 2.395], [6.109, 1.569, 4.923], [8.388, 10.128, 5.22], [10.498, 7.022, 3.408], [3.276, 8.722, 9.838], [10.333, 0.785, 1.527], [4.043, 2.114, 7.292], [8.479, 5.441, 7.973], [10.178, 4.939, 5.434], [2.11, 10.29, 7.575], [9.483, 9.013, 2.663], [1.32, 3.496, 7.088], [4.203, 0.566, 2.679], [1.702, 1.998, 1.96], [6.997, 7.92, 6.699], [10.569, 4.561, 9.799], [5.198, 6.518, 10.202], [5.793, 4.341, 8.007], [5.914, 5.698, 5.11], [6.136, 9.148, 9.256], [10.151, 1.056, 7.111], [7.988, 3.939, 3.853], [8.372, 3.007, 0.946]]}}, "run_times": ["a learned potential's quench at 7 K/ps in LAMMPS, 4 melts to a run, 4 runs (399 to 401 atoms): 3,628 to 5,096 s each on 4 vCPUs (AMD EPYC).", "a learned potential's quench of 6 small cells in LAMMPS (79 atoms): 237 s on 4 vCPUs (AMD EPYC).", "r²SCAN relaxation, 6 runs (79 atoms): 30 to 71 s each on 16 vCPUs (AMD EPYC, Intel Xeon).", "r²SCAN single point, 6 runs (79 atoms): 7 to 15 s each on 16 vCPUs (Intel Xeon).", "HSE06 single point, 6 runs (79 atoms): 19 to 40 s each on 16 vCPUs (Intel Xeon)."]}